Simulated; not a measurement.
{"material": "P4₂/nmc ZrO₂(001) on Pnma CaSnO₃(010)", "family": "junctions of semiconductors and insulators", "design": {"substrate": "CaSnO3", "film": "ZrO2 P4_2/nmc", "fit": 1}, "method": "One abrupt interface between two stoichiometric slabs in vacuum, at 0 K, with the film strained to the substrate. Indices are on the axes of each space group's standard setting. Each crystal was relaxed beforehand in r²SCAN+rVV10 in VASP. The learned potential PET-MAD ranked its faces and endings, and with D3 chose the arrangement, and but for magnetic metals and some other magnets set the film's thinning and inner displacements and each slab's far face, which DFT holds as they are. r²SCAN+rVV10 in our DFT code (PAW, 480 eV, dipole correction) relaxed up to 6 Å on each side of the interface, and the same atoms of each slab alone, for up to three pairs of endings. The values are those of the pair with the highest work of separation less the cost of its two cuts, which is the potential's less what the bare slabs gain in DFT. Band edges are those of the unstrained bulk crystals in HSE06, plus any spin–orbit shift from r²SCAN in VASP, lined up by the atoms' potentials in each slab's middle, and followed to the interface along any field there.", "check_against_measurements": {"summary": "The valence offsets were compared with published measurements on 103 pairs, whatever face was measured, and the conduction offsets on 40, many of them derived from measured gaps. They were 0.91 and 0.93 eV off (root mean square). Half of the valence offsets were within 0.38 eV, but 19 missed by over 1 eV, and the worst by 3.9 eV. Sorted afterwards, those with a face that is said to be made neutral by a partly filled plane, or with a warning of a field, did no better than predicting no change, and those with a gap of over 6 eV were about 1.2 eV off. The work and the dipole are unchecked. About a fifth of the library was added after this comparison: most of its magnets, ordered alloys and semimetals, every crystal of over 24 atoms, and those with Pr, Nd or a noble gas.", "properties": {"valence offset": {"bar": "missed, with a mean error in a change of 0.92 eV, against a bar of 0.35 and 1.76 for predicting no change", "least_change_taken_as_resolved": "0.95 eV"}, "conduction offset": {"bar": "missed, with a mean error in a change of 0.70 eV, against a bar of 0.35 and 1.42 for predicting no change", "least_change_taken_as_resolved": "0.95 eV"}}}, "warnings": ["Nothing tests how far the two crystals would react in time, or whether this interface could be grown. Other faces, endings or oxygen contents can give very different values."], "caution": "Some of these results are doubtful; see the notes after them.", "substrate": {"formula": "CaSnO3", "space_group": "Pnma", "lattice_lengths_A": [5.683, 7.885, 5.51], "face": "(010)", "cells_in_the_ending": 1, "outer_planes_before_relaxing": "O₂, Sn₂ at 0.4 Å, O₂ at 0.9 Å, Ca₂O₂ at 2.4 Å", "on_the_relaxed_bare_face": "each element's outermost atom lies at a depth of 0.0 Å for O, 0.4 Å for Sn and 2.3 Å for Ca", "hse06_gap_eV": 4.21, "r2scan_rvv10_gap_without_spin_orbit_coupling_eV": 3.25, "spin_orbit_coupling_included": true, "bare_ionisation_energy_eV": 7.57, "bare_electron_affinity_eV": 3.36}, "film": {"formula": "ZrO2", "space_group": "P4_2/nmc", "lattice_lengths_A": [3.596, 3.596, 5.201], "face": "(001)", "cells_in_the_ending": 1, "outer_planes_before_relaxing": "O, Zr at 1.0 Å, O at 2.1 Å, O at 2.6 Å", "on_the_relaxed_bare_face": "each element's outermost atom lies at a depth of 0.0 Å for O and 0.9 Å for Zr", "note": "The lattice lengths are the unstrained crystal's, and the bare levels the strained film's.", "hse06_gap_eV": 5.69, "r2scan_rvv10_gap_without_spin_orbit_coupling_eV": 4.58, "spin_orbit_coupling_included": true, "bare_ionisation_energy_eV": 8.84, "bare_electron_affinity_eV": 3.15}, "fit": "5 cells of ZrO₂(001) on 2 of CaSnO₃(010), with [2-10] along [101], in 62.6 Å² and 205 atoms; the film is strained by −0.1% and −3.1% in the plane and +0.9% along its normal", "values": {"valence_offset_eV": -0.26, "conduction_offset_eV": 1.22, "work_of_separation_J_per_m2": 1.8, "shortest_distance_across_A": 2.01, "interface_dipole_eV": 1.01, "alignment": "straddling (type I), with the lower conduction edge in CaSnO₃ and the higher valence edge in CaSnO₃"}, "standard_errors": {}, "definitions": {"valence_offset_eV": "The film's valence edge less the substrate's.", "conduction_offset_eV": "The film's conduction edge less the substrate's.", "work_of_separation_J_per_m2": "The energy to part the interface into two relaxed slabs, with the film still strained.", "shortest_distance_across_A": "The shortest distance between an atom of the substrate and one of the film.", "interface_dipole_eV": "How far joining raises the film's levels against the substrate's, from where a common vacuum level puts them."}, "search": ["the learned potential PET-MAD, with D3's dispersion, relaxed 32 placings of 2 pairs of endings, and has a work of separation of 1.75 J/m² for this one", "CaSnO₃ ends, before relaxing and in one cell of its face, in O₂, Sn₂ at 0.4 Å, O₂ at 0.9 Å, Ca₂O₂ at 2.4 Å", "ZrO₂ ends, before relaxing and in one cell of its face, in O, Zr at 1.0 Å, O at 2.1 Å, O at 2.6 Å"], "other_endings": ["in the same DFT with CaSnO₃ ending in Ca₂O₂, O₂ at 1.5 Å, Sn₂ at 2.0 Å, O₂ at 2.4 Å, which ranks 0.68 J/m² behind: valence offset −0.48 eV, conduction offset +1.00 eV, dipole +2.25 eV and work of separation 1.13 J/m², with a bare ionisation energy of 6.11 eV for CaSnO₃ and Zr–O nearest across (its joined cell's furthest atom, of O, moved 1.40 Å; less sure, for a rearranged joined cell)"], "bonding": "shortest distance across 2.01 Å (O–Sn, the film's atom first); contacts within 1.17 times their covalent radii and 0.7 Å of both atoms' shortest: O–Sn 6.4 per nm² at 2.01–2.16 Å, Zr–O 6.4 per nm² at 2.10–2.32 Å", "structure": {"cell_A": [[5.51, 5.683, 0.0], [-5.51, 5.683, 0.0], [0.0, 0.0, 51.2]], "symbols": "Ca Ca O O O O Sn Sn O O Ca Ca O O O O Sn Sn O O Ca Ca O O O O Sn Sn O O Ca Ca O O O O Sn Sn O O Ca Ca O O O O Sn Sn O O Ca Ca O O O O Sn Sn O O Ca Ca O O O O Sn Sn O O Ca Ca O O O O Sn Sn O O Ca Ca O O O O Sn Sn O O Ca Ca O O O O Sn Sn O O O Zr O O Zr O O Zr O O Zr O O Zr O O Zr O O Zr O O Zr O O Zr O O Zr O O Zr O O Zr O O Zr O O Zr O O Zr O O Zr O O Zr O O Zr O O Zr O O Zr O O Zr O O Zr O O Zr O O Zr O O Zr O O Zr O O Zr O O Zr O O Zr O O Zr O O Zr O O Zr O O Zr O O Zr O O Zr O", "substrate_atoms": 100, "positions_from_the_learned_potential_A": [[-2.63, 6.04, 7.08], [-0.13, 3.2, 7.08], [-2.28, 8.3, 6.89], [5.04, 5.46, 6.9], [1.04, 1.75, 8.46], [1.72, 4.59, 8.46], [-5.49, 5.69, 8.85], [2.74, 2.85, 8.85], [-1.05, 9.63, 9.27], [-1.71, 6.78, 9.27], [2.83, 5.37, 10.84], [-0.07, 8.21, 10.84], [2.18, 3.06, 10.83], [-4.94, 5.9, 10.83], [-1.67, 6.82, 12.37], [-1.09, 9.67, 12.37], [2.76, 2.84, 12.79], [0.0, 0.0, 12.79], [1.67, 4.54, 13.22], [1.09, 1.7, 13.22], [-2.83, 5.99, 14.77], [0.08, 3.15, 14.77], [-2.19, 8.31, 14.77], [4.94, 5.47, 14.77], [1.09, 1.7, 16.31], [1.67, 4.54, 16.31], [0.0, 0.0, 16.74], [2.76, 2.84, 16.74], [-1.09, 9.67, 17.16], [-1.67, 6.82, 17.16], [2.83, 5.38, 18.71], [-0.08, 8.22, 18.71], [2.19, 3.06, 18.71], [-4.94, 5.9, 18.71], [-1.66, 6.83, 20.26], [-1.08, 9.67, 20.23], [2.76, 2.85, 20.68], [5.49, 5.68, 20.69], [1.66, 4.55, 21.04], [1.07, 1.7, 21.01], [-2.79, 5.97, 22.59], [0.13, 3.2, 22.52], [-2.21, 8.43, 22.65], [4.74, 5.37, 22.72], [1.06, 1.59, 23.81], [1.48, 4.38, 24.16], [-0.02, 0.14, 24.54], [2.57, 2.67, 24.62], [-1.59, 9.01, 26.02], [-1.91, 6.63, 24.6], [2.88, 6.04, 7.08], [-0.13, 8.88, 7.08], [-2.28, 2.62, 6.89], [-0.47, 5.46, 6.9], [1.04, 7.43, 8.46], [-3.79, 4.59, 8.46], [0.02, 5.69, 8.85], [2.74, 8.53, 8.85], [-1.05, 3.94, 9.27], [3.8, 6.78, 9.27], [-2.68, 5.37, 10.84], [-0.07, 2.53, 10.84], [2.18, 8.75, 10.83], [0.57, 5.9, 10.83], [3.84, 6.82, 12.37], [-1.09, 3.98, 12.37], [2.76, 8.52, 12.79], [0.0, 5.68, 12.79], [-3.84, 4.54, 13.22], [1.09, 7.38, 13.22], [2.68, 5.99, 14.77], [0.08, 8.83, 14.77], [-2.19, 2.62, 14.77], [-0.57, 5.47, 14.77], [1.09, 7.38, 16.31], [-3.84, 4.54, 16.31], [0.0, 5.68, 16.74], [2.76, 8.52, 16.74], [-1.09, 3.98, 17.16], [3.84, 6.82, 17.16], [-2.68, 5.38, 18.71], [-0.08, 2.54, 18.71], [2.19, 8.74, 18.71], [0.57, 5.9, 18.71], [3.84, 6.83, 20.27], [-1.1, 3.99, 20.25], [-2.75, 2.84, 20.69], [-0.0, 5.69, 20.66], [-3.88, 4.53, 21.08], [1.11, 7.38, 21.09], [2.53, 5.94, 22.7], [0.08, 8.77, 22.6], [-2.1, 2.67, 22.71], [-0.52, 5.45, 22.63], [1.2, 7.32, 24.11], [-4.03, 4.43, 23.99], [-0.05, 5.82, 24.65], [-2.73, 2.99, 24.64], [-1.14, 4.22, 25.56], [3.99, 7.04, 25.34], [1.71, 7.66, 44.31], [3.36, 7.1, 43.31], [-1.6, 3.12, 42.37], [1.7, 7.67, 41.66], [-3.27, 3.69, 40.68], [-1.61, 3.13, 39.64], [1.7, 7.68, 39.06], [3.35, 7.11, 38.02], [-1.61, 3.13, 36.98], [1.7, 7.68, 36.45], [-3.26, 3.7, 35.41], [-1.61, 3.13, 34.34], [1.7, 7.68, 33.84], [3.35, 7.11, 32.77], [-1.62, 3.12, 31.69], [1.69, 7.67, 31.27], [-3.35, 3.64, 30.14], [-1.73, 3.37, 28.99], [1.51, 7.63, 28.73], [3.03, 6.96, 27.45], [2.11, 8.59, 26.53], [-0.5, 0.84, 44.31], [-4.36, 5.96, 43.31], [1.71, 1.98, 42.37], [-0.5, 0.85, 41.66], [0.04, 2.55, 40.68], [1.7, 2.0, 39.64], [-0.51, 0.86, 39.06], [-4.36, 5.97, 38.02], [1.69, 1.99, 36.98], [-0.51, 0.86, 36.45], [0.04, 2.56, 35.41], [1.7, 1.99, 34.34], [-0.51, 0.86, 33.84], [-4.36, 5.97, 32.77], [1.77, 1.97, 31.8], [-0.48, 0.89, 31.14], [-0.09, 2.67, 30.09], [1.7, 2.09, 29.2], [-0.68, 1.13, 28.49], [-4.43, 6.33, 27.67], [1.54, 2.2, 26.46], [0.6, 4.25, 44.31], [2.26, 3.69, 43.31], [2.81, 5.39, 42.37], [0.6, 4.26, 41.66], [1.14, 5.96, 40.68], [2.8, 5.41, 39.64], [0.6, 4.27, 39.06], [2.25, 3.7, 38.02], [2.8, 5.4, 36.98], [0.59, 4.27, 36.45], [1.14, 5.97, 35.41], [2.8, 5.4, 34.34], [0.59, 4.27, 33.84], [2.25, 3.7, 32.77], [2.83, 5.41, 31.75], [0.6, 4.26, 31.21], [1.16, 5.99, 30.19], [2.83, 5.34, 29.14], [0.59, 4.14, 28.49], [2.42, 3.68, 27.65], [2.27, 5.38, 26.65], [-1.6, 8.8, 44.31], [0.05, 8.23, 43.31], [0.6, 9.94, 42.37], [-1.6, 8.8, 41.66], [4.45, 4.83, 40.68], [0.6, 9.95, 39.64], [-1.61, 8.82, 39.06], [0.04, 8.24, 38.02], [0.59, 9.95, 36.98], [-1.61, 8.81, 36.45], [4.45, 4.83, 35.41], [0.6, 9.95, 34.34], [-1.61, 8.81, 33.84], [0.04, 8.24, 32.77], [0.58, 9.95, 31.71], [-1.59, 8.82, 31.22], [4.49, 4.82, 30.2], [0.66, 10.18, 28.99], [-1.39, 8.74, 28.65], [0.1, 8.62, 27.18], [0.3, 10.7, 26.36], [-2.7, 5.39, 44.31], [-1.05, 4.82, 43.31], [-0.5, 6.53, 42.37], [-2.7, 5.39, 41.66], [-2.16, 7.1, 40.68], [-0.5, 6.54, 39.64], [-2.71, 5.41, 39.06], [-1.06, 4.83, 38.02], [-0.51, 6.54, 36.98], [-2.71, 5.4, 36.45], [-2.16, 7.11, 35.41], [-0.51, 6.54, 34.34], [-2.71, 5.4, 33.84], [-1.06, 4.83, 32.77], [-0.53, 6.55, 31.78], [-2.74, 5.37, 31.12], [-2.14, 7.1, 30.19], [-0.57, 6.23, 29.29], [-2.67, 5.72, 28.27], [-0.98, 4.98, 27.56], [-0.13, 6.62, 26.63]], "relaxed_positions_A": [[-2.63, 6.04, 7.08], [-0.13, 3.2, 7.08], [-2.28, 8.3, 6.89], [5.04, 5.46, 6.9], [1.04, 1.75, 8.46], [1.72, 4.59, 8.46], [-5.49, 5.69, 8.85], [2.74, 2.85, 8.85], [-1.05, 9.63, 9.27], [-1.71, 6.78, 9.27], [2.83, 5.37, 10.84], [-0.07, 8.21, 10.84], [2.18, 3.06, 10.83], [-4.94, 5.9, 10.83], [-1.67, 6.82, 12.37], [-1.09, 9.67, 12.37], [2.76, 2.84, 12.79], [0.0, 0.0, 12.79], [1.67, 4.54, 13.22], [1.09, 1.7, 13.22], [-2.83, 5.99, 14.77], [0.08, 3.15, 14.77], [-2.19, 8.31, 14.77], [4.94, 5.47, 14.77], [1.09, 1.7, 16.31], [1.67, 4.54, 16.31], [0.0, 0.0, 16.74], [2.76, 2.84, 16.74], [-1.09, 9.67, 17.16], [-1.67, 6.82, 17.16], [2.83, 5.38, 18.71], [-0.08, 8.22, 18.71], [2.19, 3.06, 18.71], [-4.94, 5.9, 18.71], [-1.66, 6.84, 20.26], [-1.08, 9.67, 20.23], [2.76, 2.86, 20.67], [5.49, 5.68, 20.69], [1.66, 4.56, 21.04], [1.07, 1.7, 21.01], [-2.79, 5.97, 22.59], [0.13, 3.2, 22.52], [-2.22, 8.44, 22.64], [4.75, 5.37, 22.72], [1.06, 1.59, 23.81], [1.48, 4.38, 24.16], [-0.01, 0.13, 24.54], [2.57, 2.67, 24.62], [-1.59, 9.03, 26.02], [-1.9, 6.64, 24.59], [2.88, 6.04, 7.08], [-0.13, 8.88, 7.08], [-2.28, 2.62, 6.89], [-0.47, 5.46, 6.9], [1.04, 7.43, 8.46], [-3.79, 4.59, 8.46], [0.02, 5.69, 8.85], [2.74, 8.53, 8.85], [-1.05, 3.94, 9.27], [3.8, 6.78, 9.27], [-2.68, 5.37, 10.84], [-0.07, 2.53, 10.84], [2.18, 8.75, 10.83], [0.57, 5.9, 10.83], [3.84, 6.82, 12.37], [-1.09, 3.98, 12.37], [2.76, 8.52, 12.79], [0.0, 5.68, 12.79], [-3.84, 4.54, 13.22], [1.09, 7.38, 13.22], [2.68, 5.99, 14.77], [0.08, 8.83, 14.77], [-2.19, 2.62, 14.77], [-0.57, 5.47, 14.77], [1.09, 7.38, 16.31], [-3.84, 4.54, 16.31], [0.0, 5.68, 16.74], [2.76, 8.52, 16.74], [-1.09, 3.98, 17.16], [3.84, 6.82, 17.16], [-2.68, 5.38, 18.71], [-0.08, 2.54, 18.71], [2.19, 8.74, 18.71], [0.57, 5.9, 18.71], [3.84, 6.83, 20.27], [-1.1, 3.99, 20.25], [-2.75, 2.84, 20.7], [-0.0, 5.69, 20.66], [-3.88, 4.53, 21.08], [1.11, 7.38, 21.09], [2.53, 5.94, 22.7], [0.08, 8.77, 22.6], [-2.1, 2.66, 22.71], [-0.51, 5.45, 22.62], [1.2, 7.32, 24.11], [-4.02, 4.43, 23.98], [-0.05, 5.82, 24.65], [-2.72, 3.0, 24.64], [-1.14, 4.23, 25.56], [3.99, 7.03, 25.34], [1.71, 7.66, 44.31], [3.36, 7.1, 43.31], [-1.59, 3.12, 42.37], [1.71, 7.67, 41.66], [-3.26, 3.69, 40.68], [-1.6, 3.13, 39.64], [1.7, 7.68, 39.06], [3.35, 7.11, 38.02], [-1.61, 3.13, 36.98], [1.7, 7.67, 36.45], [-3.26, 3.7, 35.41], [-1.6, 3.13, 34.34], [1.7, 7.68, 33.84], [3.35, 7.11, 32.77], [-1.62, 3.12, 31.69], [1.69, 7.67, 31.27], [-3.35, 3.64, 30.14], [-1.72, 3.37, 29.0], [1.51, 7.63, 28.73], [3.03, 6.95, 27.45], [2.11, 8.59, 26.53], [-0.49, 0.84, 44.31], [-4.35, 5.96, 43.31], [1.71, 1.98, 42.37], [-0.49, 0.85, 41.66], [0.05, 2.55, 40.68], [1.7, 2.0, 39.64], [-0.5, 0.86, 39.06], [-4.36, 5.97, 38.02], [1.7, 1.99, 36.98], [-0.5, 0.86, 36.45], [0.05, 2.56, 35.41], [1.7, 1.99, 34.34], [-0.5, 0.86, 33.84], [-4.36, 5.97, 32.77], [1.76, 1.97, 31.79], [-0.47, 0.88, 31.14], [-0.09, 2.67, 30.09], [1.7, 2.08, 29.2], [-0.68, 1.14, 28.5], [-4.43, 6.32, 27.67], [1.55, 2.2, 26.46], [0.61, 4.25, 44.31], [2.26, 3.69, 43.31], [2.81, 5.39, 42.37], [0.61, 4.26, 41.66], [1.15, 5.96, 40.68], [2.81, 5.41, 39.64], [0.6, 4.27, 39.06], [2.25, 3.7, 38.02], [2.8, 5.4, 36.98], [0.6, 4.27, 36.45], [1.15, 5.97, 35.41], [2.8, 5.4, 34.34], [0.6, 4.27, 33.84], [2.25, 3.7, 32.77], [2.83, 5.41, 31.74], [0.6, 4.26, 31.21], [1.16, 6.0, 30.19], [2.83, 5.34, 29.13], [0.59, 4.14, 28.49], [2.42, 3.68, 27.65], [2.25, 5.38, 26.65], [-1.6, 8.8, 44.31], [0.06, 8.23, 43.31], [0.61, 9.94, 42.37], [-1.6, 8.8, 41.66], [4.45, 4.83, 40.68], [0.6, 9.95, 39.64], [-1.6, 8.82, 39.06], [0.05, 8.24, 38.02], [0.6, 9.95, 36.98], [-1.6, 8.81, 36.45], [4.46, 4.83, 35.41], [0.6, 9.95, 34.34], [-1.6, 8.81, 33.84], [0.05, 8.24, 32.77], [0.58, 9.95, 31.7], [-1.59, 8.82, 31.22], [4.49, 4.82, 30.21], [0.66, 10.19, 28.99], [-1.39, 8.73, 28.65], [0.1, 8.61, 27.19], [0.31, 10.7, 26.36], [-2.7, 5.39, 44.31], [-1.04, 4.82, 43.31], [-0.49, 6.53, 42.37], [-2.7, 5.39, 41.66], [-2.16, 7.1, 40.68], [-0.5, 6.54, 39.64], [-2.7, 5.41, 39.06], [-1.05, 4.83, 38.02], [-0.5, 6.54, 36.98], [-2.71, 5.4, 36.45], [-2.16, 7.11, 35.41], [-0.5, 6.54, 34.34], [-2.71, 5.4, 33.84], [-1.05, 4.83, 32.77], [-0.52, 6.55, 31.77], [-2.74, 5.37, 31.13], [-2.13, 7.1, 30.19], [-0.57, 6.23, 29.27], [-2.68, 5.7, 28.27], [-0.99, 4.96, 27.57], [-0.13, 6.62, 26.63]], "largest_force_eV_per_A": 0.049}, "notes_on_the_results": {"warnings": ["In the slab of ZrO₂, the elements' potentials have shifted from the bulk's by amounts that differ by 0.26 eV, and their mean places its edges.", "The joined cell has rearranged, moving an atom of O in CaSnO₃ by 1.3 Å and an atom of O in ZrO₂ by 1.8 Å, and another search could end elsewhere.", "The crystals have begun to react or mix, and the values include that. These atoms have lost at least half of their shortest bonds to their own crystal, and are bonded to the other: 1 O of CaSnO₃ (from Sn to Zr)."]}, "run_times": ["structure search with the learned potential PET-MAD and D3 (205 atoms): 684 s on 16 vCPUs (AMD EPYC).", "r²SCAN+rVV10 potentials and edges of a bulk crystal in our DFT code, 2 runs (6 to 20 atoms): 4 to 6 s each on 16 vCPUs (AMD EPYC).", "HSE06 band edges of a bulk crystal in our DFT code (20 atoms): 8 s on 60 vCPUs (AMD EPYC).", "HSE06 band edges of a bulk crystal in our DFT code (6 atoms): 6 s on 16 vCPUs (AMD EPYC).", "r²SCAN+rVV10 relaxation of a slab in our DFT code, 5 runs (100 to 205 atoms): 42 to 650 s each on 16 vCPUs (Intel Xeon).", "r²SCAN+rVV10 single point of a slab in our DFT code, 5 runs (100 to 205 atoms): 46 to 460 s each on 16 vCPUs (AMD EPYC, Intel Xeon)."]}